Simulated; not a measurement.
{"interface": "coincidence interface of Al-terminated θ-CuAl2(001) with N-terminated WC-type TaN(0001)", "series": ["Clean interfaces of Al-terminated θ-CuAl2(001) with liners and caps", "Clean interfaces of conductors with N-terminated WC-type TaN(0001)"], "method": "Plane-wave PAW r²SCAN in our DFT code, at 0 K, with a smooth cutoff centred on 510 eV. The cell is a superlattice of 210 atoms and 108 Å², with no vacuum. The wire, CuAl2, has its own lattice, and its partner is strained to fit. The atoms and the period were relaxed with 3×2 k-points in the plane and 0.25 eV of Gaussian smearing. The works are from single points with 5×3 k-points and 0.2 eV, extrapolated to no smearing, each with a search for lower electronic states, magnetic ones included. The superlattice's k-points are staggered along z on purpose, for which our DFT code can warn of an asymmetric mesh. A parted cell has 13 Å of vacuum and a dipole correction, and was shaken and relaxed, with the atoms at the superlattice's second interface held. No reconstruction of a bare face was searched for. r²SCAN+rVV10, PBEsol and RPBE are single points on those structures, scaled to their own volumes of CuAl2.", "search": "The learned potentials PET-MAD-XS and PET-MAD proposed forms of a slab, in three independent searches. They made 138 relaxations and 208 short anneals, over translations of one crystal and over the number of CuAl2 formula units at the interface. DFT's low forms then had 12 anneals of 20 ps on another learned potential. The orientation and the partner's termination were chosen, and not searched. The interface was kept sharp, so mixing and reaction weren't tried. The wire's termination was chosen too, and it kept its formula, though a real interface may be richer in one of its elements. r²SCAN relaxed 18 of the forms. The lowest (on the finer mesh, where several were close), or a more symmetric one within 0.03 eV of it, was closed into the superlattice, whose second interface is as cut. That was relaxed again when shaken, and with the wire's unlike atoms exchanged as the potential proposed. That led to a lower form once, and the last is given.", "known_errors": "On the same structures of nine interfaces with small repeats and no magnetic metal, two of them with compound wires, VASP's r²SCAN (with rVV10 for one), on other k-points, gave works of separation within 0.05 J/m², and within 1.4%, of our DFT code's. In 12 interfaces with elemental wires that were drawn at random, and in five on SiO2, further anneals of twice the length, from another seed, found no form over 0.05 eV lower. No conductor's thickness was tested. A real liner is often amorphous, off its formula, oxidised or mixed with the wire, and a small cell has no widely spaced misfit dislocations.", "lab_check": "This sort missed its lab check, of works of adhesion. Differences between pairs were off by 1.35 J/m², or 143% of their measured size. Ours was the weakest of the one to three interfaces that we calculated for a pair. Those are at 0 K, and their bare faces can be far more reactive than real ones, while most measurements were made hot.", "doubts": ["The partner is strained by up to 3.7%, which a thick film wouldn't be.", "Some of these results are doubtful; see the notes after them."], "works": {"about": "The work of adhesion parts the two materials, and leaves a perfect face of CuAl2, for which any atoms come from or go to its bulk. Where the interface had moved the partner's atoms far, its face was also relaxed as cut, and the lower one counts. The work of separation leaves each face with the atoms that it had at the interface, in the nearest minimum, which needn't be their lowest. The last work parts the wire itself, and leaves its 14 nearest atoms in the cell on the partner, in the nearest minimum.", "work_of_separation_J_m2": {"r²SCAN": 5.45, "r²SCAN+rVV10": 6.03, "PBEsol": 5.3, "RPBE": 3.96}, "work_of_parting_within_the_wire_J_m2": {"r²SCAN": 2.54, "r²SCAN+rVV10": 2.95, "PBEsol": 2.59, "RPBE": 2.02}, "weaker_cut_by_the_works_of_separation_and_of_parting": {"within the wire": ["r²SCAN", "r²SCAN+rVV10", "PBEsol", "RPBE"]}}, "r²SCAN": {"surface_cells_of_wire_and_partner": [3, 15], "angle_between_their_shortest_lattice_vectors_deg": 15.0, "wire_strain_percent": 0, "partner_principal_strains_percent": [0.1, -3.7], "wire_thickness_A": 13.8, "partner_thickness_A": 9.8, "wire_atoms_in_a_full_layer": 18, "wire_atoms_added_at_the_interface": 15, "wires_outer_layers": [{"atoms": 14, "spacing_from_the_partners_first_layer_A": 1.09}], "pairs_across_the_interface": {"Al-N": {"shortest_A": 1.87, "within_2.3_A": {"pairs_per_nm2": 38.9, "mean_A": 1.99}}, "Al-Ta": {"shortest_A": 2.94, "within_3.49_A": {"pairs_per_nm2": 38.9, "mean_A": 3.05}}, "Cu-N": {"shortest_A": 3.08}}, "layers": {"the wire's first layer": {"Al": {"atoms": 14, "range_of_heights_A": 0.2}}, "the partner's first layer": {"N": {"atoms": 15, "range_of_heights_A": 0.13}}, "the wire's middle": {"Al": {"atoms": 13}, "Cu": {"atoms": 6}}, "the partner's middle": {"N": {"atoms": 30}, "Ta": {"atoms": 15}}}, "work_functions_of_the_bare_faces_eV": {"wire": 3.92, "partner, as strained": 6.57}, "with_more_or_fewer_of_the_wires_atoms": {"about": "These are on the relaxations' mesh, with atoms taken from or given to bulk CuAl2. The search's slabs have only about 8 Å of the wire, with a free face, and could slide and rebuild. They're from before the exchanges, which were tried only on the chosen form.", "lowest_slab_found_by_atoms_added_eV": {"0": 2.87, "+6": 1.94, "+9": 0.68, "+15": 0.0}}}, "structure": {"about": "The superlattice's repeat, relaxed in r²SCAN, in Å. The interface is at z = 11.82, with the wire below it, and x is the wire's [010].", "cell": [[6.001, 6.001, 0.0], [-12.001, 6.001, 0.0], [1.585, -1.301, 23.64]], "atoms": ["Al -7.888 7.920 0.048", "Al -6.101 5.564 0.121", "Cu -2.649 1.955 0.207", "Cu -0.265 2.596 0.240", "Cu -5.014 10.534 0.313", "Cu -4.348 3.861 0.344", "Cu 1.982 3.506 0.373", "Cu 0.580 7.698 0.604", "Cu -1.966 4.684 0.666", "Cu 4.334 4.389 0.697", "Cu -8.520 5.164 0.702", "Cu -5.391 7.986 0.737", "Al -10.360 6.823 1.028", "Al 2.294 5.918 1.375", "Al -3.275 8.939 1.658", "Al -3.913 6.037 1.705", "Al -1.068 0.698 1.768", "Al -1.294 6.939 2.038", "Al 0.165 4.279 2.128", "Al -5.974 3.780 2.212", "Al -7.175 6.742 2.300", "Al -3.097 2.739 2.324", "Al -8.904 8.750 2.415", "Al -5.979 9.890 2.423", "Cu 0.803 1.920 3.046", "Cu -8.109 4.622 3.121", "Cu -2.126 4.851 3.123", "Cu 0.839 7.587 3.144", "Cu -5.088 7.706 3.180", "Cu 3.908 4.867 3.203", "Al -9.247 6.721 4.255", "Al -1.169 2.746 4.361", "Al -4.153 9.803 4.392", "Al -3.101 6.815 4.393", "Al 2.890 6.776 4.408", "Al 5.913 5.794 4.418", "Al -4.261 3.815 4.440", "Al -1.188 8.674 4.467", "Al -6.102 5.679 4.495", "Al -7.271 8.667 4.548", "Al -0.102 5.707 4.551", "Al 1.792 3.856 4.574", "Cu -2.172 4.776 5.523", "Cu -8.199 4.800 5.527", "Cu -5.144 7.792 5.557", "Cu 0.827 1.770 5.603", "Cu 0.837 7.730 5.659", "Cu 3.887 4.793 5.679", "Al -3.095 2.767 6.576", "Al -4.221 5.705 6.684", "Al -10.198 5.832 6.716", "Al -3.141 8.789 6.755", "Al -6.209 3.823 6.755", "Al -1.193 0.844 6.769", "Al -7.205 6.854 6.772", "Al -6.184 9.789 6.795", "Al -0.145 3.711 6.803", "Al -1.263 6.775 6.806", "Al 1.901 5.617 6.854", "Al 2.822 2.765 6.895", "Cu -8.256 4.806 7.973", "Cu -5.092 7.811 7.982", "Cu -2.120 4.693 7.991", "Al 0.925 7.733 8.192", "Cu -4.370 4.006 8.653", "Al 4.184 5.152 8.879", "Al 0.499 1.498 8.910", "Al -4.956 10.618 8.960", "Al -2.320 2.200 9.005", "Al -8.837 6.899 9.034", "Al -6.132 5.756 9.079", "Al -3.358 6.476 9.096", "Cu -7.006 8.717 9.167", "Cu -6.760 3.209 9.199", "Cu 2.373 3.297 9.289", "Cu -3.235 8.947 9.290", "Cu -0.217 3.943 9.312", "Cu -0.906 6.560 9.319", "Cu 1.786 5.843 9.330", "Al -5.162 8.909 11.167", "Al -9.177 4.881 11.169", "Al 5.978 5.745 11.190", "Al -2.231 7.974 11.212", "Al -7.182 6.919 11.233", "Al 4.007 3.690 11.234", "Al 0.516 7.235 11.244", "Al -1.522 5.204 11.263", "Al 3.169 6.548 11.266", "Al 1.242 4.467 11.272", "Al 2.005 1.710 11.274", "Al -0.829 2.551 11.288", "Al -6.305 4.102 11.335", "Al -4.389 6.024 11.366", "N -5.564 7.321 12.288", "N -6.369 10.102 12.296", "N -7.597 5.284 12.297", "N -10.382 6.086 12.306", "N -1.183 0.899 12.309", "N -3.568 9.290 12.330", "N -8.368 8.085 12.336", "N -0.743 8.466 12.342", "N -2.748 6.475 12.353", "N 2.849 4.873 12.356", "N 0.836 2.875 12.365", "N 0.048 5.671 12.388", "N 2.010 7.628 12.394", "N -1.913 3.710 12.403", "N -4.826 4.539 12.414", "Ta -2.393 2.109 13.773", "Ta -4.775 10.495 13.778", "Ta -5.153 2.888 13.779", "Ta -3.170 4.873 13.785", "Ta -8.779 6.486 13.786", "Ta -6.767 8.500 13.787", "Ta -1.978 9.687 13.791", "Ta -3.966 7.699 13.793", "Ta 4.429 5.296 13.797", "Ta 0.419 1.289 13.802", "Ta -5.985 5.703 13.808", "Ta 2.436 3.285 13.813", "Ta -1.163 6.883 13.825", "Ta 1.634 6.080 13.827", "Ta -0.363 4.087 13.832", "N 1.622 0.089 15.223", "N 3.631 2.091 15.225", "N 5.629 4.095 15.226", "N -3.573 9.294 15.227", "N -7.582 5.288 15.230", "N -5.572 7.303 15.232", "N -1.182 0.897 15.235", "N -4.777 4.496 15.236", "N -3.976 1.696 15.242", "N -0.769 8.495 15.243", "N 2.836 4.893 15.245", "N 0.826 2.886 15.245", "N -2.774 6.489 15.245", "N -1.979 3.695 15.245", "N 0.023 5.698 15.268", "Ta -8.774 6.488 16.671", "Ta -4.772 10.487 16.685", "Ta 2.429 3.292 16.687", "Ta 0.422 1.288 16.688", "Ta -6.770 8.494 16.690", "Ta -3.968 7.685 16.693", "Ta -5.971 5.691 16.694", "Ta -7.967 3.685 16.695", "Ta 4.432 5.293 16.698", "Ta -2.375 2.093 16.703", "Ta -5.173 2.893 16.709", "Ta 1.629 6.095 16.714", "Ta -0.376 4.093 16.715", "Ta -3.174 4.890 16.717", "Ta -1.170 6.892 16.722", "N 3.624 2.100 18.097", "N 1.615 0.093 18.100", "N -7.580 5.293 18.110", "N -5.589 7.307 18.111", "N 0.821 2.889 18.112", "N -3.570 9.290 18.115", "N -1.176 0.891 18.123", "N 2.836 4.898 18.124", "N 5.629 4.093 18.126", "N -3.978 1.700 18.145", "N -0.772 8.499 18.147", "N 0.024 5.701 18.149", "N -4.778 4.497 18.150", "N -2.765 6.478 18.151", "N -1.983 3.697 18.152", "Ta -8.792 6.501 19.523", "Ta 2.414 3.296 19.545", "Ta -3.972 7.672 19.572", "Ta 0.441 1.294 19.583", "Ta -4.737 10.483 19.587", "Ta -6.003 5.741 19.588", "Ta -8.007 3.704 19.608", "Ta -2.379 2.100 19.610", "Ta 4.445 5.267 19.611", "Ta -0.363 4.107 19.622", "Ta 1.620 6.073 19.624", "Ta -5.167 2.895 19.628", "Ta -6.811 8.509 19.629", "Ta -1.151 6.881 19.659", "Ta -3.170 4.881 19.679", "N -5.588 7.357 20.910", "N 3.539 2.090 20.931", "N -4.884 4.519 20.934", "N 1.650 0.088 20.950", "N -7.643 5.353 20.952", "N 0.045 5.705 20.963", "N -1.916 3.660 20.967", "N -2.757 6.540 20.968", "N 0.851 2.896 20.973", "N -3.944 1.644 20.988", "N -3.585 9.213 20.992", "N 2.834 4.846 21.013", "N 5.710 4.121 21.015", "N -1.157 0.886 21.026", "N -0.752 8.518 21.182", "Al -6.489 4.300 21.966", "Al -5.239 8.851 21.987", "Al 0.135 -0.305 21.998", "Al 3.184 6.413 22.008", "Al -0.708 2.571 22.012", "Al -2.411 8.030 22.040", "Al -8.789 6.513 22.086", "Al 2.431 3.262 22.124", "Cu -4.394 6.072 22.137", "Al 0.871 7.958 22.419", "Cu -2.256 4.601 22.759", "Al 0.235 5.350 22.809"]}, "notes_on_the_results": {"doubts": ["The searches didn't all end on one form, so a lower one may have been missed."]}, "run_times": ["search for the interface's forms with the learned potentials PET-MAD-XS and PET-MAD, 3 runs (177 atoms): 1,102 to 3,398 s each on 16 vCPUs (AMD EPYC).", "r²SCAN relaxation of a bulk crystal, in our DFT code, 2 runs (2 to 12 atoms): 16 to 33 s each on 8 vCPUs (AMD EPYC).", "r²SCAN relaxation, in our DFT code (177 atoms): 212 s on 16 vCPUs (AMD EPYC).", "r²SCAN relaxation, in our DFT code, 17 runs (183 to 210 atoms): 10 to 33 s each on one H200.", "anneals by molecular dynamics, and relaxations with a learned potential, and not DFT, 3 runs (186 to 192 atoms): 416 to 477 s each on one shared H100.", "r²SCAN relaxation, in our DFT code, 20 runs (186 to 210 atoms): 12 to 32 s each on one H100.", "r²SCAN single point, in our DFT code, 2 runs (192 atoms): 16 to 17 s each on one H200.", "search for the second interface's translation with the learned potential PET-MAD (210 atoms): 762 s on 8 vCPUs (AMD EPYC).", "search for rearranged first layers with the learned potential PET-MAD, 2 runs (210 atoms): 246 to 482 s each on 16 vCPUs (AMD EPYC).", "search for exchanges of unlike atoms with the learned potential PET-MAD, 2 runs (210 atoms): 289 to 351 s each on 16 vCPUs (AMD EPYC, Intel Xeon).", "r²SCAN relaxation, in our DFT code, 2 runs (210 atoms): 126 to 406 s each on 32 vCPUs (Intel Xeon).", "r²SCAN single point, in our DFT code, 11 runs (195 to 210 atoms): 15 to 160 s each on one H100.", "r²SCAN+rVV10 relaxation of a bulk crystal, in our DFT code (12 atoms): 50 s on 8 vCPUs (AMD EPYC).", "r²SCAN+rVV10 single point, in our DFT code, 4 runs (195 to 210 atoms): 70 to 159 s each on one H100.", "PBEsol relaxation of a bulk crystal, in our DFT code (12 atoms): 35 s on 8 vCPUs (AMD EPYC).", "PBEsol single point, in our DFT code, 4 runs (195 to 210 atoms): 35 to 78 s each on one H100.", "RPBE relaxation of a bulk crystal, in our DFT code (12 atoms): 38 s on 8 vCPUs (AMD EPYC).", "RPBE single point, in our DFT code, 4 runs (195 to 210 atoms): 37 to 76 s each on one H100."]}